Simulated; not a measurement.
{"material": "Cmce BaB₂Se₆(001) on I-42d ZnSnAs₂(100)", "family": "junctions of semiconductors and insulators", "design": {"substrate": "ZnSnAs2", "film": "BaB2Se6", "fit": 1}, "method": "One abrupt interface between two stoichiometric slabs in vacuum, at 0 K, with the film strained to the substrate. Each crystal was relaxed beforehand in r²SCAN+rVV10 in VASP. The learned potential PET-MAD ranked its faces and endings, and with D3 chose the arrangement, and but for a ferromagnet set the film's thinning and inner displacements and each slab's far face, which DFT holds as they are. r²SCAN+rVV10 in our DFT code (PAW, 480 eV, dipole correction) relaxed up to 6 Å on each side of the interface, and the same atoms of each slab alone, for up to three pairs of endings. The values are those of the pair with the highest work of separation less what its two cuts cost in the potential. Band edges are those of the unstrained bulk crystals in HSE06, plus any spin–orbit shift from r²SCAN in VASP, lined up by the atoms' potentials in each slab's middle, and followed to the interface along any field there.", "check_against_measurements": {"summary": "The valence offsets were compared with published measurements on 103 pairs, whatever face was measured, and the conduction offsets on 40, many of them derived from measured gaps. They were 0.91 and 0.93 eV off (root mean square). Half of the valence offsets were within 0.38 eV, but 19 missed by over 1 eV, and the worst by 3.9 eV. Sorted afterwards, those with a face that is said to be made neutral by a partly filled plane, or with a warning of a field, did no better than predicting no change, and those with a gap of over 6 eV were about 1.2 eV off. The work and the dipole are unchecked. About a fifth of the library was added after this comparison: most of its magnets, ordered alloys and semimetals, every crystal of over 24 atoms, and those with Pr, Nd or a noble gas.", "properties": {"valence offset": {"bar": "missed, with a mean error in a change of 0.92 eV, against a bar of 0.35 and 1.76 for predicting no change", "least_change_taken_as_resolved": "0.95 eV"}, "conduction offset": {"bar": "missed, with a mean error in a change of 0.70 eV, against a bar of 0.35 and 1.42 for predicting no change", "least_change_taken_as_resolved": "0.95 eV"}}}, "warnings": ["Nothing tests whether the two crystals would react, or whether this interface could be grown. Other faces, endings or oxygen contents can give very different values."], "caution": "Some of these results are doubtful; see the notes after them.", "substrate": {"formula": "ZnSnAs2", "space_group": "I-42d", "lattice_lengths_A": [5.851, 5.851, 11.709], "face": "(100)", "cells_in_the_ending": 1, "outer_planes_before_relaxing": "ZnSn, As₄ at 1.5 Å, Zn₂Sn₂ at 2.9 Å", "hse06_gap_eV": 0.64, "spin_orbit_coupling_included": true, "bare_ionisation_energy_eV": 4.84, "bare_electron_affinity_eV": 4.2}, "film": {"formula": "BaB2Se6", "space_group": "Cmce", "lattice_lengths_A": [11.283, 7.697, 10.299], "face": "(001)", "cells_in_the_ending": 1, "outer_planes_before_relaxing": "Se, Se₂ at 0.5 Å, BaB₂ at 1.4 Å, Se₂ at 2.4 Å", "hse06_gap_eV": 2.59, "spin_orbit_coupling_included": true, "bare_ionisation_energy_eV": 6.1, "bare_electron_affinity_eV": 3.51}, "fit": "3 cells of BaB₂Se₆(001) on 2 of ZnSnAs₂(100), with [100] along [010], in 137.0 Å² and 236 atoms; the film is strained by +3.7% and +1.4% in the plane and −0.8% along its normal", "values": {"valence_offset_eV": -1.59, "conduction_offset_eV": 0.36, "work_of_separation_J_per_m2": 0.28, "shortest_distance_across_A": 2.78, "interface_dipole_eV": -0.34, "alignment": "straddling (type I), with the lower conduction edge in ZnSnAs₂ and the higher valence edge in ZnSnAs₂"}, "standard_errors": {"work_of_separation_J_per_m2": 0.06, "valence_offset_eV": 0.31, "conduction_offset_eV": 0.31, "interface_dipole_eV": 0.22, "shortest_distance_across_A": 0.1}, "definitions": {"valence_offset_eV": "The film's valence edge less the substrate's.", "conduction_offset_eV": "The film's conduction edge less the substrate's.", "work_of_separation_J_per_m2": "The energy to part the interface into two relaxed slabs, with the film still strained.", "shortest_distance_across_A": "The shortest distance between an atom of the substrate and one of the film.", "interface_dipole_eV": "How far joining raises the film's levels against the substrate's, from where a common vacuum level puts them.", "standard_errors": "Rough allowances for tied endings, a field in a slab or charge in r²SCAN's bands. They aren't statistical, and leave out the method's own error."}, "search": ["the learned potential PET-MAD, with D3's dispersion, relaxed 64 placings of 2 pairs of endings, and has a work of separation of 0.27 J/m² for this one", "ZnSnAs₂ ends, before relaxing and in one cell of its face, in ZnSn, As₄ at 1.5 Å, Zn₂Sn₂ at 2.9 Å", "BaB₂Se₆ ends, before relaxing and in one cell of its face, in Se, Se₂ at 0.5 Å, BaB₂ at 1.4 Å, Se₂ at 2.4 Å"], "other_endings": ["in the same DFT with ZnSnAs₂ ending in As₂, Zn₂Sn₂ at 1.6 Å, As₄ at 3.1 Å, which ranks 0.02 J/m² behind: valence offset −0.97 eV, conduction offset +0.97 eV, dipole +0.11 eV and work of separation 0.17 J/m²", "another pair of endings ties with the first, in this ranking or in the potential's alone, so its values could have come first"], "bonding": "shortest distance across 2.78 Å (Se–Zn, the film's atom first); contacts within 1.17 times their covalent radii and 0.7 Å of both atoms' shortest: Se–Zn 0.7 per nm² at 2.78 Å, Se–Sn 0.7 per nm² at 2.84 Å", "structure": {"cell_A": [[-11.701, 0.0, 0.0], [-5.851, -11.709, 0.0], [0.0, 0.0, 57.6]], "symbols": "Zn Sn As As As As Zn Zn Sn Sn As As As As Zn Zn Sn Sn As As As As Zn Zn Sn Sn As As As As Zn Zn Sn Sn As As As As Zn Zn Sn Sn As As As As Zn Zn Sn Sn As As As As Zn Zn Sn Sn As As As As Zn Sn Zn Sn As As As As Zn Zn Sn Sn As As As As Zn Zn Sn Sn As As As As Zn Zn Sn Sn As As As As Zn Zn Sn Sn As As As As Zn Zn Sn Sn As As As As Zn Zn Sn Sn As As As As Zn Zn Sn Sn As As As As Zn Sn Se Se Se Ba B B Se Se Se Se Se Se Ba B B Se Se Se Se Se Se Ba B B Se Se Se Se Se Se Ba B B Se Se Se Se Se Se Ba B B Se Se Se Se Se Se Ba B B Se Se Se Se Se Se Ba B B Se Se Se Se Se Se Ba B B Se Se Se Se Se Se Ba B B Se Se Se Se Se Se Ba B B Se Se Se Se Se Se Ba B B Se Se Se Se Se Se Ba B B Se Se Se", "substrate_atoms": 128, "positions_from_the_learned_potential_A": [[-11.71, -11.67, 8.64], [-12.18, -5.42, 6.98], [-7.5, -1.63, 8.78], [-10.08, -10.04, 8.76], [-10.73, -5.02, 9.16], [-6.71, -6.74, 9.18], [-8.69, -5.91, 10.45], [-11.53, -8.87, 10.36], [-8.83, -11.66, 10.39], [-11.8, -2.93, 10.47], [-10.2, -7.34, 11.77], [-7.51, -4.38, 11.96], [-7.16, -10.21, 11.86], [-10.24, -1.48, 12.03], [-5.85, 0.0, 13.36], [-8.78, -2.93, 13.36], [-11.7, -5.85, 13.36], [-8.78, -8.78, 13.36], [-7.31, -1.46, 14.69], [-10.38, -10.25, 14.82], [-10.1, -4.39, 14.82], [-7.31, -7.32, 14.96], [-8.78, -5.85, 16.29], [-11.7, -8.78, 16.29], [-2.93, 0.0, 16.29], [-11.7, -2.93, 16.29], [-10.24, -7.32, 17.61], [-7.45, -4.39, 17.75], [-7.18, -10.25, 17.75], [-10.24, -1.46, 17.89], [-5.85, 0.0, 19.21], [-8.78, -2.93, 19.21], [-11.7, -5.85, 19.21], [-8.78, -8.78, 19.21], [-7.31, -1.46, 20.54], [-10.38, -10.25, 20.67], [-10.1, -4.39, 20.67], [-7.31, -7.32, 20.81], [-8.78, -5.85, 22.14], [-11.7, -8.78, 22.14], [-2.93, 0.0, 22.14], [-11.7, -2.93, 22.14], [-10.24, -7.32, 23.46], [-7.45, -4.39, 23.6], [-7.18, -10.25, 23.6], [-10.24, -1.46, 23.74], [-5.85, 0.0, 25.06], [-8.78, -2.93, 25.06], [-11.7, -5.85, 25.06], [-8.78, -8.78, 25.06], [-7.32, -1.46, 26.31], [-10.4, -10.23, 26.51], [-10.11, -4.38, 26.52], [-7.34, -7.3, 26.66], [-8.75, -5.73, 28.05], [-11.73, -8.76, 28.03], [-2.96, -0.09, 27.91], [-11.73, -2.96, 28.05], [-10.57, -6.95, 29.47], [-7.07, -4.66, 29.49], [-7.11, -10.41, 29.45], [-10.32, -1.38, 29.65], [-8.78, -3.16, 30.11], [-8.87, -8.66, 29.53], [-5.86, -11.67, 8.64], [-6.33, -5.42, 6.98], [-1.65, -1.63, 8.78], [-15.93, -10.04, 8.76], [-4.88, -5.02, 9.16], [-12.56, -6.74, 9.18], [-14.54, -5.91, 10.45], [-5.68, -8.87, 10.36], [-14.68, -11.66, 10.39], [-5.94, -2.93, 10.47], [-4.35, -7.34, 11.77], [-13.36, -4.38, 11.96], [-13.01, -10.21, 11.86], [-4.39, -1.48, 12.03], [0.0, 0.0, 13.36], [-2.93, -2.93, 13.36], [-5.85, -5.85, 13.36], [-14.63, -8.78, 13.36], [-1.46, -1.46, 14.69], [-16.23, -10.25, 14.82], [-4.25, -4.39, 14.82], [-13.16, -7.32, 14.96], [-2.93, -5.85, 16.29], [-5.85, -8.78, 16.29], [-8.78, 0.0, 16.29], [-5.85, -2.93, 16.29], [-4.39, -7.32, 17.61], [-13.3, -4.39, 17.75], [-13.03, -10.25, 17.75], [-4.39, -1.46, 17.89], [0.0, 0.0, 19.21], [-2.93, -2.93, 19.21], [-5.85, -5.85, 19.21], [-14.63, -8.78, 19.21], [-1.46, -1.46, 20.54], [-16.23, -10.25, 20.67], [-4.25, -4.39, 20.67], [-13.16, -7.32, 20.81], [-2.93, -5.85, 22.14], [-5.85, -8.78, 22.14], [-8.78, 0.0, 22.14], [-5.85, -2.93, 22.14], [-4.39, -7.32, 23.46], [-13.3, -4.39, 23.6], [-13.03, -10.25, 23.6], [-4.39, -1.46, 23.74], [0.0, 0.0, 25.06], [-2.93, -2.93, 25.06], [-5.85, -5.85, 25.06], [-14.63, -8.78, 25.06], [-1.43, -1.5, 26.35], [-16.23, -10.25, 26.53], [-4.23, -4.4, 26.49], [-13.19, -7.29, 26.68], [-2.94, -5.78, 28.09], [-5.78, -8.7, 27.99], [-8.78, -0.07, 27.98], [-5.93, -2.98, 27.91], [-4.74, -6.97, 29.47], [-13.07, -4.58, 29.61], [-12.93, -10.42, 29.54], [-4.66, -1.31, 29.52], [-3.01, -2.96, 29.72], [-14.69, -8.65, 29.93], [-8.88, -8.51, 50.62], [-11.05, -6.09, 50.27], [-6.7, -6.09, 50.27], [-14.72, -7.66, 48.89], [-7.56, -7.67, 49.27], [-10.19, -7.67, 49.28], [-6.28, -9.0, 48.38], [-11.46, -9.0, 48.38], [-8.88, -7.07, 47.76], [-8.89, -10.77, 45.54], [-12.33, -9.07, 45.07], [-5.44, -9.07, 45.07], [-8.87, -7.62, 44.11], [-4.36, -7.62, 44.11], [-13.41, -7.62, 44.12], [-5.44, -6.16, 43.15], [-12.32, -6.17, 43.16], [-8.87, -4.46, 42.68], [-8.87, -8.37, 40.44], [-11.29, -6.16, 39.96], [-6.47, -6.18, 39.95], [-14.73, -7.62, 39.01], [-7.56, -7.62, 39.0], [-10.21, -7.62, 39.01], [-6.48, -9.08, 38.05], [-11.28, -9.07, 38.05], [-8.89, -6.87, 37.58], [-8.91, -10.93, 35.37], [-12.04, -8.99, 34.79], [-5.62, -8.98, 34.78], [-8.85, -7.69, 34.26], [-4.39, -7.64, 33.85], [-13.33, -7.66, 33.92], [-5.28, -6.14, 32.75], [-12.51, -6.12, 32.86], [-8.98, -4.58, 32.49], [-3.03, -4.61, 50.62], [-5.2, -2.19, 50.27], [-12.55, -2.19, 50.27], [-8.87, -3.76, 48.89], [-13.41, -3.76, 49.27], [-4.34, -3.76, 49.28], [-12.13, -5.1, 48.38], [-5.61, -5.1, 48.38], [-3.03, -3.17, 47.76], [-14.74, -6.86, 45.54], [-6.48, -5.17, 45.07], [-11.29, -5.17, 45.07], [-3.02, -3.71, 44.11], [-10.21, -3.72, 44.11], [-7.56, -3.71, 44.12], [-11.29, -2.26, 43.15], [-6.47, -2.27, 43.16], [-3.02, -0.56, 42.68], [-3.02, -4.46, 40.44], [-5.44, -2.26, 39.96], [-12.32, -2.27, 39.95], [-8.88, -3.71, 39.01], [-13.41, -3.72, 39.0], [-4.36, -3.72, 39.01], [-12.33, -5.18, 38.05], [-5.43, -5.17, 38.05], [-3.04, -2.96, 37.58], [-14.73, -7.02, 35.33], [-6.32, -5.12, 34.68], [-11.48, -5.15, 34.79], [-3.01, -3.78, 34.17], [-10.27, -3.77, 33.89], [-7.58, -3.75, 33.79], [-11.19, -2.22, 32.92], [-6.71, -2.18, 32.79], [-2.99, -0.7, 32.54], [-8.88, -0.7, 50.62], [-5.2, -10.0, 50.27], [-12.55, -10.0, 50.27], [-8.87, -11.57, 48.89], [-13.41, -11.57, 49.27], [-16.04, -11.57, 49.28], [-6.28, -1.19, 48.38], [-11.46, -1.2, 48.38], [-14.73, -10.97, 47.76], [-8.89, -2.96, 45.54], [-12.33, -1.27, 45.07], [-5.44, -1.27, 45.07], [-14.72, -11.52, 44.11], [-10.21, -11.52, 44.11], [-7.56, -11.52, 44.12], [-11.29, -10.07, 43.15], [-6.47, -10.08, 43.16], [-14.72, -8.37, 42.68], [-8.87, -0.56, 40.44], [-5.44, -10.07, 39.96], [-12.32, -10.08, 39.95], [-8.88, -11.52, 39.01], [-13.41, -11.52, 39.0], [-16.06, -11.52, 39.01], [-6.48, -1.28, 38.05], [-11.28, -1.27, 38.05], [-14.74, -10.77, 37.58], [-8.88, -3.19, 35.35], [-12.21, -1.22, 34.84], [-5.65, -1.19, 34.7], [-8.98, -0.02, 34.27], [-10.2, -11.56, 33.83], [-7.56, -11.57, 33.9], [-11.04, -9.97, 32.84], [-6.63, -10.04, 32.88], [-14.69, -8.69, 32.7]], "relaxed_positions_A": [[-11.71, -11.67, 8.64], [-12.18, -5.42, 6.98], [-7.5, -1.63, 8.78], [-10.08, -10.04, 8.76], [-10.73, -5.02, 9.16], [-6.71, -6.74, 9.18], [-8.69, -5.91, 10.45], [-11.53, -8.87, 10.36], [-8.83, -11.66, 10.39], [-11.8, -2.93, 10.47], [-10.2, -7.34, 11.77], [-7.51, -4.38, 11.96], [-7.16, -10.21, 11.86], [-10.24, -1.48, 12.03], [-5.85, 0.0, 13.36], [-8.78, -2.93, 13.36], [-11.7, -5.85, 13.36], [-8.78, -8.78, 13.36], [-7.31, -1.46, 14.69], [-10.38, -10.25, 14.82], [-10.1, -4.39, 14.82], [-7.31, -7.32, 14.96], [-8.78, -5.85, 16.29], [-11.7, -8.78, 16.29], [-2.93, 0.0, 16.29], [-11.7, -2.93, 16.29], [-10.24, -7.32, 17.61], [-7.45, -4.39, 17.75], [-7.18, -10.25, 17.75], [-10.24, -1.46, 17.89], [-5.85, 0.0, 19.21], [-8.78, -2.93, 19.21], [-11.7, -5.85, 19.21], [-8.78, -8.78, 19.21], [-7.31, -1.46, 20.54], [-10.38, -10.25, 20.67], [-10.1, -4.39, 20.67], [-7.31, -7.32, 20.81], [-8.78, -5.85, 22.14], [-11.7, -8.78, 22.14], [-2.93, 0.0, 22.14], [-11.7, -2.93, 22.14], [-10.24, -7.32, 23.46], [-7.45, -4.39, 23.6], [-7.18, -10.25, 23.6], [-10.24, -1.46, 23.74], [-5.85, 0.0, 25.06], [-8.78, -2.93, 25.06], [-11.7, -5.85, 25.06], [-8.78, -8.78, 25.06], [-7.32, -1.47, 26.32], [-10.39, -10.23, 26.52], [-10.11, -4.39, 26.53], [-7.34, -7.3, 26.67], [-8.75, -5.76, 28.06], [-11.7, -8.77, 28.04], [-2.95, -0.09, 27.9], [-11.73, -2.98, 28.05], [-10.54, -6.97, 29.57], [-7.08, -4.64, 29.52], [-7.08, -10.44, 29.46], [-10.32, -1.37, 29.65], [-8.77, -3.13, 30.13], [-8.84, -8.68, 29.65], [-5.86, -11.67, 8.64], [-6.33, -5.42, 6.98], [-1.65, -1.63, 8.78], [-15.93, -10.04, 8.76], [-4.88, -5.02, 9.16], [-12.56, -6.74, 9.18], [-14.54, -5.91, 10.45], [-5.68, -8.87, 10.36], [-14.68, -11.66, 10.39], [-5.94, -2.93, 10.47], [-4.35, -7.34, 11.77], [-13.36, -4.38, 11.96], [-13.01, -10.21, 11.86], [-4.39, -1.48, 12.03], [0.0, 0.0, 13.36], [-2.93, -2.93, 13.36], [-5.85, -5.85, 13.36], [-14.63, -8.78, 13.36], [-1.46, -1.46, 14.69], [-16.23, -10.25, 14.82], [-4.25, -4.39, 14.82], [-13.16, -7.32, 14.96], [-2.93, -5.85, 16.29], [-5.85, -8.78, 16.29], [-8.78, 0.0, 16.29], [-5.85, -2.93, 16.29], [-4.39, -7.32, 17.61], [-13.3, -4.39, 17.75], [-13.03, -10.25, 17.75], [-4.39, -1.46, 17.89], [0.0, 0.0, 19.21], [-2.93, -2.93, 19.21], [-5.85, -5.85, 19.21], [-14.63, -8.78, 19.21], [-1.46, -1.46, 20.54], [-16.23, -10.25, 20.67], [-4.25, -4.39, 20.67], [-13.16, -7.32, 20.81], [-2.93, -5.85, 22.14], [-5.85, -8.78, 22.14], [-8.78, 0.0, 22.14], [-5.85, -2.93, 22.14], [-4.39, -7.32, 23.46], [-13.3, -4.39, 23.6], [-13.03, -10.25, 23.6], [-4.39, -1.46, 23.74], [0.0, 0.0, 25.06], [-2.93, -2.93, 25.06], [-5.85, -5.85, 25.06], [-14.63, -8.78, 25.06], [-1.42, -1.51, 26.36], [-16.22, -10.25, 26.53], [-4.23, -4.4, 26.49], [-13.18, -7.3, 26.69], [-2.93, -5.78, 28.06], [-5.79, -8.71, 27.97], [-8.77, -0.07, 27.96], [-5.91, -2.98, 27.91], [-4.77, -6.95, 29.49], [-13.06, -4.61, 29.63], [-12.95, -10.43, 29.56], [-4.63, -1.33, 29.53], [-3.0, -2.99, 29.76], [-14.7, -8.63, 29.85], [-8.88, -8.49, 50.56], [-11.05, -6.08, 50.21], [-6.7, -6.08, 50.2], [-14.73, -7.65, 48.83], [-7.57, -7.65, 49.21], [-10.2, -7.65, 49.21], [-6.29, -8.98, 48.32], [-11.47, -8.99, 48.32], [-8.88, -7.05, 47.69], [-8.89, -10.75, 45.47], [-12.33, -9.06, 45.01], [-5.44, -9.06, 45.01], [-8.87, -7.6, 44.05], [-4.36, -7.6, 44.04], [-13.41, -7.6, 44.06], [-5.45, -6.15, 43.09], [-12.32, -6.16, 43.1], [-8.88, -4.45, 42.62], [-8.87, -8.35, 40.37], [-11.3, -6.15, 39.9], [-6.47, -6.16, 39.89], [-14.74, -7.6, 38.95], [-7.56, -7.6, 38.94], [-10.21, -7.6, 38.95], [-6.48, -9.07, 37.99], [-11.28, -9.06, 37.99], [-8.9, -6.85, 37.52], [-8.92, -10.87, 35.35], [-12.08, -8.99, 34.83], [-5.61, -8.97, 34.77], [-8.89, -7.65, 34.12], [-4.4, -7.62, 33.83], [-13.35, -7.65, 33.95], [-5.32, -6.16, 32.7], [-12.48, -6.14, 32.88], [-9.02, -4.57, 32.5], [-3.03, -4.59, 50.56], [-5.2, -2.17, 50.21], [-12.56, -2.17, 50.2], [-8.88, -3.74, 48.83], [-13.42, -3.75, 49.21], [-4.35, -3.75, 49.21], [-12.14, -5.08, 48.32], [-5.62, -5.08, 48.32], [-3.03, -3.15, 47.69], [-14.75, -6.85, 45.47], [-6.48, -5.16, 45.01], [-11.29, -5.15, 45.01], [-3.02, -3.7, 44.05], [-10.21, -3.7, 44.04], [-7.56, -3.7, 44.06], [-11.3, -2.24, 43.09], [-6.47, -2.25, 43.1], [-3.03, -0.54, 42.62], [-3.02, -4.45, 40.37], [-5.45, -2.24, 39.9], [-12.32, -2.26, 39.89], [-8.89, -3.7, 38.95], [-13.41, -3.7, 38.94], [-4.36, -3.7, 38.95], [-12.33, -5.16, 37.99], [-5.43, -5.15, 37.99], [-3.05, -2.95, 37.52], [-14.77, -6.95, 35.32], [-6.36, -5.15, 34.66], [-11.5, -5.12, 34.81], [-3.06, -3.77, 34.05], [-10.28, -3.74, 33.9], [-7.58, -3.76, 33.78], [-11.22, -2.21, 32.91], [-6.62, -2.25, 32.76], [-3.02, -0.68, 32.55], [-8.88, -0.69, 50.56], [-5.2, -9.98, 50.21], [-12.56, -9.98, 50.2], [-8.88, -11.55, 48.83], [-13.42, -11.55, 49.21], [-16.05, -11.55, 49.21], [-6.29, -1.18, 48.32], [-11.47, -1.18, 48.32], [-14.73, -10.96, 47.69], [-8.89, -2.94, 45.47], [-12.33, -1.25, 45.01], [-5.44, -1.25, 45.01], [-14.72, -11.5, 44.05], [-10.21, -11.51, 44.04], [-7.56, -11.5, 44.06], [-11.3, -10.05, 43.09], [-6.47, -10.06, 43.1], [-14.73, -8.35, 42.62], [-8.87, -0.54, 40.37], [-5.45, -10.05, 39.9], [-12.32, -10.06, 39.89], [-8.89, -11.5, 38.95], [-13.41, -11.51, 38.94], [-16.06, -11.51, 38.95], [-6.48, -1.26, 37.99], [-11.28, -1.25, 37.99], [-14.75, -10.75, 37.52], [-8.88, -3.12, 35.32], [-12.21, -1.18, 34.82], [-5.65, -1.22, 34.72], [-8.92, 0.01, 34.15], [-10.23, -11.56, 33.86], [-7.57, -11.53, 33.89], [-11.14, -10.01, 32.86], [-6.63, -10.0, 32.86], [-14.67, -8.64, 32.7]], "largest_force_eV_per_A": 0.034}, "notes_on_the_results": {"known_limit": "An outer plane is only partly filled on ZnSnAs₂(100) (which keeps ZnSn of a plane of Zn₂Sn₂). Such a face's bare levels may be far from a real surface's, and so may the line-up where the crystals hardly bond. The comparison with measurements didn't count these among its partly filled polar planes. Where a line on other endings gives only their values, their warnings weren't printed. Such an ending may have a field, charge in its bands, next to no gap or rearranged atoms, as about half of those in a test of junctions did. Our DFT code often warns that a k-mesh, which is shifted off Γ, lacks the crystal's symmetry. For 107 bulk crystals with that warning, the HSE06 gaps were within 0.1 eV of VASP's. Its effect on the slabs is untested. ", "warnings": ["The interface has rearranged, moving an atom of Sn in ZnSnAs₂ by 1.3 Å. The work includes that, and another search could end elsewhere."]}, "run_times": ["structure search with the learned potential PET-MAD and D3 (236 atoms): 860 s on 16 vCPUs (AMD EPYC).", "r²SCAN+rVV10 potentials and edges of a bulk crystal in our DFT code, 2 runs (8 to 18 atoms): 6 to 7 s each on 16 vCPUs (AMD EPYC).", "HSE06 band edges of a bulk crystal in our DFT code, 2 runs (8 to 18 atoms): 9 to 23 s each on 16 vCPUs (AMD EPYC, Intel Xeon).", "r²SCAN+rVV10 relaxation of a slab in our DFT code, 5 runs (108 to 236 atoms): 111 to 981 s each on 16 vCPUs (AMD EPYC).", "r²SCAN+rVV10 single point of a slab in our DFT code, 5 runs (108 to 236 atoms): 42 to 423 s each on 16 vCPUs (AMD EPYC)."]}